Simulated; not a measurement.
{"property": "energy of slip along a plane", "host": "AlSb", "host_structure": "zinc-blende", "slip": "slip by 1/2[1 -1 0] on (1 1 1), in the glide set", "series": ["The slip by 1/2[1 -1 0] on (1 1 1), in the glide set in zinc-blende crystals", "Slip in zinc-blende AlSb"], "definition": "It's the generalised stacking-fault energy: the excess over the perfect crystal, for each unit of area, as the crystal above a plane slips on that below. Its highest value is the unstable fault energy, and isn't a dislocation's Peierls barrier. On the straight path the atoms and the cell relax only along the normal. Its second half mirrors its first. On the free path they also relax sideways, at right angles to the vector. No atom relaxes along the vector, and the plane keeps its smallest cell, so a lower route may exist.", "method": "r²SCAN, with plane waves and PAW, in a leaning periodic cell of 12 atoms with no vacuum, and one slip plane in its 21 Å. The learned potential PET-MAD mapped 165 shifts, up to 1.5 Å to either side of the straight path. Its lowest route gave the free path's starts. The plane waves faded out smoothly about a cutoff of 300 eV, with Gaussian smearing of 0.05 eV, and energies are taken to zero width. It was relaxed on 6×6×1 (generalised) k-points, and its energy is on 11×11×1 (generalised). The DFT code's search for lower electronic states ran on each final structure, and included magnetic ones. HSE06, PBEsol and LDA repeated the highest points as single points on r²SCAN's structures, at 300, 300 and 300 eV. The structures were scaled by 0.997 for PBEsol and 0.989 for LDA, which brings the pure host to that functional's own volume. HSE06 took the coarser mesh, and its energies add r²SCAN's change from that to the finer one. There is no spin–orbit coupling, and no vibration or temperature. Neighbours are listed out to 3.26 Å, or to 1.22 times the nearest one's distance if that is more.", "known_errors": "The energy of slip hasn't been checked against measurements. Cells half as long again moved six curves' tops by 0.3% on average. A search on a wider grid, with about four times the points, found no lower unbroken path for any of 20 curves drawn at random.", "geometry_r2SCAN": {"vector_in_the_printed_cells_ang": [2.184, -3.783, 0.0], "its_length_ang": 4.368, "gap_between_the_atomic_planes_ang": 0.892}, "straight_path": {"highest_energy_mJ_per_m2": {"r2SCAN": 3011, "HSE06": 3100, "PBEsol": 2834, "LDA": 2917}, "agreement": "The methods agree on the sign. They span 266, or 9% of their mean size.", "its_share_of_the_vector": 0.5, "steepest_slope_r2SCAN_GPa": 26.61, "curve_r2SCAN": {"share_of_the_vector": [0.062, 0.125, 0.188, 0.25, 0.312, 0.375, 0.438, 0.5], "energy_mJ_per_m2": [256, 889, 1595, 2163, 2562, 2826, 2970, 3011], "restoring_stress_GPa": [17.97, 26.46, 23.87, 17.76, 11.97, 7.05, 3.01, 0.0], "expansion_along_the_normal_ang": [0.06, 0.22, 0.42, 0.61, 0.77, 0.91, 1.01, 1.02], "gap_on_the_mesh_eV": [1.17, 0.42, 0.0, 0.0, 0.0, 0.0, 0.0, 0.0], "shortest_distance_across_the_plane_ang": ["Sb–Al 2.49", "Sb–Al 2.38", "Sb–Al 2.33", "Sb–Al 2.32", "Sb–Al 2.33", "Sb–Al 2.35", "Sb–Al 2.37", "Sb–Al 2.37"]}, "at_the_highest_point_r2SCAN": {"on_the_coarser_mesh_mJ_per_m2": 3000, "nearest_inequivalent_atoms": [{"element": "Sb", "height_ang": -4.52, "neighbours_ang": "3 Al at 2.671, 1 Al at 2.677", "bader_charge_e": -1.8}, {"element": "Al", "height_ang": -3.64, "neighbours_ang": "1 Sb at 2.631, 3 Sb at 2.671", "bader_charge_e": 1.84}, {"element": "Sb", "height_ang": -1.01, "neighbours_ang": "1 Al at 2.373, 1 Al at 2.631", "bader_charge_e": -1.35}, {"element": "Al", "height_ang": 1.01, "neighbours_ang": "1 Sb at 2.373, 1 Sb at 2.624", "bader_charge_e": 1.35}, {"element": "Sb", "height_ang": 3.63, "neighbours_ang": "1 Al at 2.624, 3 Al at 2.677", "bader_charge_e": -1.83}, {"element": "Al", "height_ang": 4.53, "neighbours_ang": "1 Sb at 2.665, 3 Sb at 2.677", "bader_charge_e": 1.81}], "cell_ang": [[4.368, 0.0, 0.0], [2.184, 3.783, 0.0], [-1.092, 1.892, 22.424]], "atoms_ang": ["Al 2.184 1.261 0.509", "Sb 2.184 1.261 3.179", "Al 4.368 2.522 4.076", "Sb 4.368 2.522 6.753", "Al 2.184 3.783 7.634", "Sb 2.184 3.783 10.265", "Al 1.092 3.153 12.275", "Sb 1.092 3.153 14.900", "Al 3.276 4.414 15.798", "Sb 3.276 4.414 18.462", "Al 3.276 1.892 19.365", "Sb 3.276 1.892 22.034"]}}, "free_path": {"highest_energy_mJ_per_m2": {"r2SCAN": 1130, "HSE06": 1143, "PBEsol": 1097, "LDA": 1127}, "agreement": "The methods agree on the sign. They span 46, or 4% of their mean size.", "its_share_of_the_vector": 0.25, "curve_r2SCAN": {"share_of_the_vector": [0.062, 0.125, 0.188, 0.25, 0.312, 0.375, 0.438, 0.5, 0.562, 0.625, 0.688, 0.75, 0.812, 0.875, 0.938], "energy_mJ_per_m2": [236, 689, 1018, 1130, 1025, 704, 261, 28.5, 261, 704, 1025, 1130, 1018, 689, 236], "restoring_stress_GPa": [15.32, 15.58, 8.13, 0.13, -7.86, -15.18, -15.01, 0.0, 15.01, 15.18, 7.86, -0.13, -8.13, -15.58, -15.32], "expansion_along_the_normal_ang": [0.05, 0.16, 0.25, 0.27, 0.25, 0.17, 0.08, 0.03, 0.08, 0.17, 0.25, 0.27, 0.25, 0.16, 0.05], "move_to_the_side_ang": [-0.08, -0.27, -0.49, -0.67, -0.86, -1.03, -1.18, -1.26, -1.18, -1.03, -0.86, -0.67, -0.49, -0.27, -0.08], "gap_on_the_mesh_eV": [1.15, 0.44, 0.17, 0.14, 0.19, 0.42, 1.04, 1.56, 1.04, 0.42, 0.19, 0.14, 0.17, 0.44, 1.15], "shortest_distance_across_the_plane_ang": ["Sb–Al 2.52", "Sb–Al 2.48", "Sb–Al 2.49", "Sb–Al 2.52", "Sb–Al 2.49", "Sb–Al 2.48", "Sb–Al 2.52", "Sb–Al 2.68", "Sb–Al 2.52", "Sb–Al 2.48", "Sb–Al 2.49", "Sb–Al 2.52", "Sb–Al 2.49", "Sb–Al 2.48", "Sb–Al 2.52"]}, "at_the_highest_point_r2SCAN": {"on_the_coarser_mesh_mJ_per_m2": 1129, "nearest_inequivalent_atoms": [{"element": "Sb", "height_ang": -4.15, "neighbours_ang": "2 Al at 2.670, 2 Al at 2.676", "bader_charge_e": -1.83}, {"element": "Al", "height_ang": -3.26, "neighbours_ang": "1 Sb at 2.635, 1 Sb at 2.670, 2 Sb at 2.676", "bader_charge_e": 1.86}, {"element": "Sb", "height_ang": -0.63, "neighbours_ang": "2 Al at 2.518, 1 Al at 2.635", "bader_charge_e": -1.82}, {"element": "Al", "height_ang": 0.63, "neighbours_ang": "2 Sb at 2.518, 1 Sb at 2.645", "bader_charge_e": 1.81}, {"element": "Sb", "height_ang": 3.27, "neighbours_ang": "1 Al at 2.645, 3 Al at 2.674", "bader_charge_e": -1.85}, {"element": "Al", "height_ang": 4.16, "neighbours_ang": "2 Sb at 2.671, 2 Sb at 2.675", "bader_charge_e": 1.84}], "cell_ang": [[4.368, 0.0, 0.0], [2.184, 3.783, 0.0], [-0.038, -1.283, 21.673]], "atoms_ang": ["Al 2.214 1.278 0.368", "Sb 2.216 1.280 3.037", "Al 4.400 2.541 3.933", "Sb 4.396 2.538 6.603", "Al 4.392 0.014 7.492", "Sb 4.358 -0.006 10.126", "Al 2.174 -0.006 11.380", "Sb 2.173 -0.006 14.025", "Al 4.356 1.254 14.913", "Sb 4.360 1.256 17.582", "Al 2.176 2.517 18.477", "Sb 2.177 2.518 21.146"]}}, "perfect_crystal_r2SCAN": {"space_group": "F-43m (216)", "unstrained_cell_to_which_the_indices_refer": {"a_ang": 6.178, "b_ang": 6.178, "c_ang": 6.178, "alpha": 90.0, "beta": 90.0, "gamma": 90.0}, "bulk_modulus_at_fixed_shape_and_sites_GPa": 56, "unstrained_gap_eV": 1.5, "atoms": [{"element": "Al", "neighbours_ang": "4 Sb at 2.675", "bader_charge_e": 1.84}, {"element": "Sb", "neighbours_ang": "4 Al at 2.675", "bader_charge_e": -1.84}]}, "run_times": ["r²SCAN relaxation of the perfect crystal, in the DFT code (2 atoms): 8 s on 8 vCPUs (AMD EPYC).", "a search of paths of slip on the learned potential PET-MAD (8 atoms): 24 s on 16 vCPUs (AMD EPYC).", "r²SCAN single points of the perfect crystal, in the DFT code (12 atoms): 11 s on 8 vCPUs (AMD EPYC 9755).", "r²SCAN relaxations and single points along a slip, in the DFT code, 3 runs (12 atoms): 65 to 621 s each on 16 vCPUs (AMD EPYC 9755, Intel Xeon 6975P-C, Intel Xeon Platinum 8488C).", "HSE06 single points on r²SCAN's structures, in the DFT code (12 atoms): 182 s on 16 vCPUs (AMD EPYC).", "PBEsol search for the perfect crystal's volume, in the DFT code (2 atoms): 4 s on 8 vCPUs (AMD EPYC).", "PBEsol single points on r²SCAN's structures, in the DFT code (12 atoms): 48 s on 16 vCPUs (Intel Xeon 6975P-C).", "LDA search for the perfect crystal's volume, in the DFT code (2 atoms): 4 s on 8 vCPUs (AMD EPYC).", "LDA single points on r²SCAN's structures, in the DFT code (12 atoms): 47 s on 16 vCPUs (AMD EPYC)."]}